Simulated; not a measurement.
{"title": "O dissolved in CsCl-type RuSi, between its sites and at its vacancies", "series": ["Light impurities in CsCl-type RuSi, at Ru vacancies", "Light impurities in CsCl-type RuSi, at Si vacancies", "Light impurities in CsCl-type RuSi, between the sites", "O in silicides, at vacancies", "O in silicides, between the sites"], "method": "Plane-wave PAW DFT in VASP 6.6.1, in a neutral periodic cell of the ideal crystal, of fixed size, with no spin–orbit coupling. The supercells have no spin, though PBEsol tested the guest's main structures for a moment. The learned potentials PET-OMat-S 1.0 and PET-MAD-S 1.6 proposed structures and shaped the optimiser's steps, and give none of the values. r²SCAN relaxed them with quicker settings: a coarse 2×2×2 k-mesh, a smearing of 0.2 eV, a cutoff of 400 eV, and softer PAW datasets, some with fewer semicore shells. Those also gave the guest's force constants, by central differences with the host held still. Its final energies are single points at 500 eV, with the recommended or harder datasets, on a 5×5×5 mesh in the coarse mesh's density (Harris's energy), extrapolated from a smearing of 0.1 eV to none. For those each structure was given any symmetry that it had within 0.1 Å, and stretched to those datasets' lattice, which was relaxed at 800 eV. r²SCAN+rVV10, PBEsol and RPBE gave single points at those structures on the coarse mesh, stretched to each one's own lattice (for r²SCAN+rVV10 only to first order, by the pressure), and take r²SCAN's correction for the mesh and its force constants. Each relaxed its own gases and elements.", "search": "Each potential relaxed the guest from starts all over the crystal and within 2.8 Å of each vacancy, and shook the lowest forms. Forms with a neighbour of another element in the vacancy, and the guest at that neighbour's site, were also sought. r²SCAN screened the unlike low ones by single points, and relaxed the likeliest. A lower form can be missed, and the guest meets no other defect or guest. Twenty random cases were searched again, harder and from another seed but with the same potentials. They gave no lower interstitial, and one trap that was 0.04 eV lower. ", "definitions": "A solution energy is that of putting one guest atom in the crystal, in the lowest form found, and is positive where that costs energy. It's static unless it has the zero-point energies, of the guest and the gas alone. At a vacancy the guest may take the empty site or lie beside it, and the removed atom joins its own pure element (hexagonal close-packed Ru; diamond-cubic Si), so those energies are lower in a crystal that is poor in that element, and the sites are not for one equilibrium. A binding energy is that gained when an interstitial guest meets a vacancy that is already there. A solubility is the guests per host atom in equilibrium with 1 bar of each named gas, for an ideal gas and guests that don't meet. Above about −2 it only says how far the guest's activity must fall for the solution to be dilute, and any compound that the guest forms with the host would cap it. Values at a temperature count the guest's own harmonic vibrations and its equivalent places, but not the host's vibrations, expansion, melting or changes of phase, which can be worth a decade or two. A relaxation volume is the defect's swelling of the crystal at a fixed shape: the rise in the cell's pressure times its volume, over the bulk modulus for an even scaling of the perfect crystal. A free crystal's can differ much where the crystal is anisotropic or its atoms shift under pressure, and a small one even in sign. The strain energy is roughly what the even swelling would release, and hasn't been taken off.", "known_errors": "We found no sound measurement for this sort of guest and host, so these values are unchecked. In tests, a still finer mesh moved solution and binding energies by up to 0.07 eV (6%) in eight cases, harder datasets at 600 eV by up to 0.04 eV (1%) in six, and a self-consistent density moved five solution energies by up to 0.03 eV (1%). Seventeen metals' vacancies were within 3% of a second program's. The fine mesh's own correction can be 0.6 eV (20 to 60%), so the other methods, which borrow it, aren't wholly independent. The cell's size wasn't tested. Relaxation volumes come from the coarse mesh, and were up to 12% off for five interstitials, and probably about 20% for copper's vacancy, though one doubtful test gave 50%.", "host": {"name": "CsCl-type RuSi", "structure": "CsCl type", "space_group": "Pm-3m (221)", "r²SCAN lattice constants, Å": [2.916, 2.916, 2.916], "r²SCAN bulk modulus, under a uniform stretch with no relaxation, GPa": 280, "supercell": "108 sites, about 12 Å or more from their images", "formation energy, eV per atom": {"r²SCAN": -0.64, "r²SCAN+rVV10": -0.66, "PBEsol": -0.72, "RPBE": -0.61}, "r²SCAN mean Bader charges, e": {"Ru": -0.78, "Si": 0.78}}, "forms": {"as an interstitial": {"solution energy, eV": {"from O₂ gas": {"static": {"r²SCAN": 1.67, "r²SCAN+rVV10": 1.64, "PBEsol": 1.61, "RPBE": 1.99}, "with zero-point energies": {"r²SCAN": 1.69, "r²SCAN+rVV10": 1.66, "PBEsol": 1.66, "RPBE": 2.02}}, "from H₂O, leaving H₂": {"static": {"r²SCAN": 4.16, "r²SCAN+rVV10": 4.13, "PBEsol": 4.25, "RPBE": 4.36}, "with zero-point energies": {"r²SCAN": 3.93, "r²SCAN+rVV10": 3.9, "PBEsol": 4.05, "RPBE": 4.14}}}, "agreement": "r²SCAN, r²SCAN+rVV10, PBEsol and RPBE put the static solution energy from O₂ gas from 1.61 to 1.99 eV, a spread of 23% of r²SCAN's value.", "log₁₀ of the solubility in this form": {"under O₂": {"100 °C": {"r²SCAN": -26.8, "r²SCAN+rVV10": -26.3, "PBEsol": -26.3, "RPBE": -31.2}, "400 °C": {"r²SCAN": -16.6, "r²SCAN+rVV10": -16.3, "PBEsol": -16.3, "RPBE": -19.0}, "800 °C": {"r²SCAN": -11.8, "r²SCAN+rVV10": -11.6, "PBEsol": -11.7, "RPBE": -13.3}}, "under H₂O and H₂": {"100 °C": {"r²SCAN": -55.1, "r²SCAN+rVV10": -54.6, "PBEsol": -56.6, "RPBE": -57.9}, "400 °C": {"r²SCAN": -31.1, "r²SCAN+rVV10": -30.8, "PBEsol": -32.0, "RPBE": -32.7}, "800 °C": {"r²SCAN": -19.8, "r²SCAN+rVV10": -19.6, "PBEsol": -20.4, "RPBE": -20.8}}}, "r²SCAN's lowest form": {"form": "The guest lies 1.46 Å from the nearest site, which is one of Si.", "guest's nearest atoms' distances, Å": {"Si": [1.71, 1.71]}, "guest's Bader charge, e": -1.63, "guest's Bader volume, Å³": 9.3, "quanta of the guest's vibrations, meV": [27, 29, 84], "relaxation volume, Å³": 13.4, "strain energy of the fixed cell, eV": 0.12, "atoms around the guest (x y z from it, Å)": "Si -0.03 1.70 -0.12; Si -0.03 -1.70 -0.12; Ru 1.67 0.00 1.55; Ru -1.73 0.00 1.53; Ru 1.60 0.00 -1.77; Ru -1.67 0.00 -1.75; Si -0.03 -1.39 2.82; Si -0.03 1.39 2.82; Si 2.90 1.40 -0.11; Si 2.90 -1.40 -0.11; Si -2.97 -1.41 -0.11; Si -2.97 1.41 -0.11; Si -0.03 1.41 -3.04; Si -0.03 -1.41 -3.04"}, "other low forms": [{"static energy over that form, eV": {"r²SCAN": 0.03, "r²SCAN+rVV10": 0.0, "PBEsol": -0.14, "RPBE": 0.02}, "in r²SCAN": {"form": "The guest lies 1.6 Å from the nearest site, which is one of Si.", "guest's nearest atoms' distances, Å": {"Si": [1.76, 1.76], "Ru": [2.02, 2.02]}, "guest's Bader charge, e": -1.54, "guest's Bader volume, Å³": 8.5, "quanta of the guest's vibrations, meV": [55, 68, 78], "relaxation volume, Å³": 12.3, "strain energy of the fixed cell, eV": 0.1, "atoms around the guest (x y z from it, Å)": "Si -0.77 0.00 1.58; Si -0.77 0.00 -1.58; Ru 0.88 -1.82 0.00; Ru 0.88 1.82 0.00; Ru -2.20 1.54 0.00; Ru -2.20 -1.54 0.00; Si 2.31 0.00 -1.47; Si 2.31 0.00 1.47; Ru 0.79 1.46 2.87; Ru 0.79 -1.46 2.87; Ru 0.79 1.46 -2.87; Ru 0.79 -1.46 -2.87; Si -0.67 -2.98 -1.46; Si -0.67 -2.98 1.46; Si -0.67 2.98 -1.46; Si -0.67 2.98 1.46"}}]}, "at the Ru vacancy": {"lone vacancy's formation energy, eV": {"r²SCAN": 1.98, "r²SCAN+rVV10": 2.07, "PBEsol": 2.04, "RPBE": 1.89}, "solution energy, with the making of the vacancy, eV": {"from O₂ gas": {"static": {"r²SCAN": 1.18, "r²SCAN+rVV10": 1.15, "PBEsol": 1.1, "RPBE": 1.46}, "with zero-point energies": {"r²SCAN": 1.22, "r²SCAN+rVV10": 1.18, "PBEsol": 1.13, "RPBE": 1.5}}, "from H₂O, leaving H₂": {"static": {"r²SCAN": 3.67, "r²SCAN+rVV10": 3.63, "PBEsol": 3.73, "RPBE": 3.83}, "with zero-point energies": {"r²SCAN": 3.45, "r²SCAN+rVV10": 3.42, "PBEsol": 3.52, "RPBE": 3.62}}}, "binding energy, eV": {"static": {"r²SCAN": 2.47, "r²SCAN+rVV10": 2.56, "PBEsol": 2.55, "RPBE": 2.42}, "with zero-point energies": {"r²SCAN": 2.46, "r²SCAN+rVV10": 2.55, "PBEsol": 2.57, "RPBE": 2.4}}, "agreement": "r²SCAN, r²SCAN+rVV10, PBEsol and RPBE put the static binding energy from 2.42 to 2.56 eV, a spread of 6% of r²SCAN's value.", "log₁₀ of the vacancies per host atom that would trap half of the guests": {"100 °C": {"r²SCAN": -34.0, "r²SCAN+rVV10": -35.1, "PBEsol": -35.3, "RPBE": -33.2}, "400 °C": {"r²SCAN": -19.1, "r²SCAN+rVV10": -19.7, "PBEsol": -19.9, "RPBE": -18.6}, "800 °C": {"r²SCAN": -12.1, "r²SCAN+rVV10": -12.5, "PBEsol": -12.7, "RPBE": -11.9}}, "in r²SCAN": {"form": "The guest lies 1.12 Å from the nearest site, which is one of Ru. Site with no atom of its own within 0.7 Å: Ru (1.1 Å from the guest).", "guest's nearest atoms' distances, Å": {"Si": [1.76, 1.76], "Ru": [2.14]}, "guest's Bader charge, e": -1.57, "guest's Bader volume, Å³": 10.0, "quanta of the guest's vibrations, meV": [51, 57, 65], "relaxation volume, Å³": 0.9, "strain energy of the fixed cell, eV": 0.0, "atoms around the guest (x y z from it, Å)": "Si -1.43 -0.97 -0.32; Si 1.43 -0.97 -0.32; Ru 0.00 0.52 -2.08; Si 1.51 1.98 -0.42; Si -1.51 1.98 -0.42; Ru 0.00 -2.60 1.09; Si 1.40 -0.95 2.44; Si -1.40 -0.95 2.44; Ru 0.00 -2.44 -1.89; Ru -2.95 0.48 1.04; Ru 2.95 0.48 1.04; Si -1.36 1.81 2.37; Si 1.36 1.81 2.37; Ru -2.89 0.46 -1.88; Ru 2.89 0.46 -1.88"}}, "at the Si vacancy": {"lone vacancy's formation energy, eV": {"r²SCAN": 0.21, "r²SCAN+rVV10": 0.39, "PBEsol": 0.89, "RPBE": 0.44}, "solution energy, with the making of the vacancy, eV": {"from O₂ gas": {"static": {"r²SCAN": 0.82, "r²SCAN+rVV10": 0.9, "PBEsol": 1.54, "RPBE": 1.45}, "with zero-point energies": {"r²SCAN": 0.85, "r²SCAN+rVV10": 0.94, "PBEsol": 1.58, "RPBE": 1.48}}, "from H₂O, leaving H₂": {"static": {"r²SCAN": 3.31, "r²SCAN+rVV10": 3.39, "PBEsol": 4.18, "RPBE": 3.81}, "with zero-point energies": {"r²SCAN": 3.09, "r²SCAN+rVV10": 3.17, "PBEsol": 3.96, "RPBE": 3.61}}}, "binding energy, eV": {"static": {"r²SCAN": 1.07, "r²SCAN+rVV10": 1.13, "PBEsol": 0.96, "RPBE": 0.99}, "with zero-point energies": {"r²SCAN": 1.05, "r²SCAN+rVV10": 1.12, "PBEsol": 0.98, "RPBE": 0.97}}, "agreement": "r²SCAN, r²SCAN+rVV10, PBEsol and RPBE put the static binding energy from 0.96 to 1.13 eV, a spread of 16% of r²SCAN's value.", "log₁₀ of the vacancies per host atom that would trap half of the guests": {"100 °C": {"r²SCAN": -14.5, "r²SCAN+rVV10": -15.2, "PBEsol": -13.3, "RPBE": -13.4}, "400 °C": {"r²SCAN": -8.0, "r²SCAN+rVV10": -8.4, "PBEsol": -7.5, "RPBE": -7.4}, "800 °C": {"r²SCAN": -5.0, "r²SCAN+rVV10": -5.3, "PBEsol": -4.7, "RPBE": -4.6}}, "in r²SCAN": {"form": "The guest lies 1.35 Å from the nearest site, which is one of Si. Site with no atom of its own within 0.7 Å: Si (1.6 Å from the guest).", "guest's nearest atoms' distances, Å": {"Si": [1.66]}, "guest's Bader charge, e": -1.38, "guest's Bader volume, Å³": 9.8, "quanta of the guest's vibrations, meV": [38, 48, 81], "relaxation volume, Å³": 4.6, "strain energy of the fixed cell, eV": 0.01, "atoms around the guest (x y z from it, Å)": "Si -1.66 0.00 0.00; Ru 0.14 1.50 -1.63; Ru 0.14 -1.50 -1.63; Ru 0.14 1.50 1.63; Ru 0.14 -1.50 1.63; Si -1.32 2.92 0.00; Si -1.32 -2.92 0.00; Si 1.59 -2.84 0.00; Si 1.59 2.84 0.00; Si -1.36 0.00 -2.97; Si -1.36 0.00 2.97; Si 1.65 0.00 2.90; Si 1.65 0.00 -2.90; Ru -2.79 1.47 -1.47; Ru -2.79 -1.47 -1.47; Ru -2.79 1.47 1.47; Ru -2.79 -1.47 1.47"}}}, "run_times": ["a perfect crystal, relaxed in r²SCAN in VASP, 4 runs (2 atoms): 43 to 171 s each on 32 vCPUs (AMD EPYC, Intel Xeon).", "a perfect crystal, relaxed in PBEsol in VASP, 3 runs (2 atoms): 35 to 61 s each on 32 vCPUs (AMD EPYC, Intel Xeon).", "a perfect crystal, relaxed in RPBE in VASP, 3 runs (2 atoms): 33 to 104 s each on 32 vCPUs (AMD EPYC, Intel Xeon).", "a perfect crystal, relaxed in r²SCAN+rVV10 in VASP, 3 runs (2 atoms): 77 to 169 s each on 32 vCPUs (AMD EPYC, Intel Xeon).", "a reference gas, relaxed in r²SCAN in VASP, with its vibrations, 3 runs (2 to 3 atoms): 197 to 478 s each on 16 vCPUs (AMD EPYC).", "a reference gas, relaxed in PBEsol in VASP, with its vibrations, 3 runs (2 to 3 atoms): 195 to 297 s each on 16 vCPUs (AMD EPYC, Intel Xeon).", "a reference gas, relaxed in RPBE in VASP, with its vibrations, 3 runs (2 to 3 atoms): 90 to 297 s each on 16 vCPUs (AMD EPYC, Intel Xeon).", "a reference gas, relaxed in r²SCAN+rVV10 in VASP, with its vibrations, 3 runs (2 to 3 atoms): 550 to 1,077 s each on 16 vCPUs (AMD EPYC).", "single points in r²SCAN and r²SCAN+rVV10 in VASP, with Bader charges by critic2, and r²SCAN's levels on the fine mesh, 8 runs (107 to 109 atoms): 2,131 to 3,813 s each on 32 vCPUs (AMD EPYC, Intel Xeon).", "a PBEsol single point in VASP, on the coarse mesh, 8 runs (107 to 109 atoms): 455 to 924 s each on 16 vCPUs (AMD EPYC, Intel Xeon).", "a RPBE single point in VASP, on the coarse mesh, 8 runs (107 to 109 atoms): 590 to 1,331 s each on 16 vCPUs (AMD EPYC, Intel Xeon).", "a search for forms and paths with the learned potential PET-OMat-S 1.0, which only proposes structures (109 atoms): 366 s on 8 vCPUs (Intel Xeon).", "a search for forms and paths with the learned potential PET-MAD-S 1.6, which only proposes structures (109 atoms): 519 s on 8 vCPUs (AMD EPYC).", "the choice of the next runs, with any further paths from the learned potential PET-OMat-S 1.0, 4 runs: 3 to 110 s each on 4 vCPUs (AMD EPYC).", "a r²SCAN single point in VASP, to screen a proposed structure, 12 runs (107 to 109 atoms): 350 to 862 s each on 16 vCPUs (AMD EPYC).", "a r²SCAN relaxation in VASP, with the guest's force constants, 6 runs (108 to 109 atoms): 1,643 to 2,843 s each on 32 vCPUs (AMD EPYC).", "a r²SCAN search for a saddle in VASP, with the guest's force constants and a descent to its ends (109 atoms): 2,355 s on 32 vCPUs (AMD EPYC).", "PBEsol single points in VASP, with and without spin, 4 runs (108 to 109 atoms): 982 to 1,854 s each on 16 vCPUs (AMD EPYC, Intel Xeon).", "a search for single sites' forms with the learned potential PET-MAD-S 1.6, which only proposes structures, 2 runs (107 atoms): 390 to 628 s each on 4 vCPUs (AMD EPYC).", "a search for single sites' forms with the learned potential PET-OMat-S 1.0, which only proposes structures, 2 runs (107 atoms): 212 to 390 s each on 4 vCPUs (AMD EPYC).", "a r²SCAN relaxation in VASP, 2 runs (107 atoms): 842 to 882 s each on 32 vCPUs (AMD EPYC).", "a search for the guest's forms at a vacancy with the learned potential PET-OMat-S 1.0, which only proposes structures, 4 runs (108 atoms): 108 to 194 s each on 8 vCPUs (AMD EPYC, Intel Xeon).", "a search for the guest's forms at a vacancy with the learned potential PET-MAD-S 1.6, which only proposes structures, 2 runs (108 atoms): 237 s each on 8 vCPUs (AMD EPYC)."]}